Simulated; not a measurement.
{"formula": "Sr4Rh2ZrO9", "space_group": "P321", "property": "orbital make-up of the electronic states", "method": {"name": "r²SCAN, with Löwdin's projections of the states", "program": "our DFT code", "known_error": "In our tests on 61 crystals, our DFT code and VASP agreed within 0.05 eV on a centre and 1 point on a share nine times in ten, but another choice of orbitals often changes a share by 10 to 60% of itself, and typically moves a centre by 0.1 eV, or by 0.3 for an early metal's d and 0.7 for a metal's p."}, "notes": ["Our DFT code projects the states on free atoms' orbitals, made orthogonal by Löwdin's method, and our own script averages over energy, so counts and shares are approximate.", "A shell's centre is the mean energy of the middle 80% of its filled states, over all its element's atoms, and its marks are the means around their 10% and 90% points. Its count includes its share of the bonds, so a formally empty shell has one too.", "What a shell has below the lowest energy that is counted, as in the 2s bands of N, O and F, is left out, so its count can be short.", "Energies are from the valence-band top, and states are counted down to −12 eV. A shell may have gaps between its marks, so its centre is a mean and needn't be a level. Weight in a distant band can pull a mark far out, and the centre too.", "The shares of the highest filled and the lowest empty state are means over any states that are degenerate with them. Those within 0.3 eV can differ, since a flatter band nearby can outweigh that state.", "The rest of the states lies in shells that aren't named, such as most elements' outer s, or in no orbital, as between the atoms. Most metals' empty p shells aren't projected on, so their neighbours' counts and shares take in part of that weight.", "The empty d shell of Sr is projected on for the shares, and not for the counts.", "The d shell of Sr is wide enough to take in part of the neighbours' states, so its weight in the filled states can be too high.", "The remaining notes are on the crystal's structure and ground state.", "In our tests on compounds of Rh, Ir, Pd, Pt or Au with oxygen or a halogen, the gap in r²SCAN was typically 30 to 50% narrower than HSE06's, which may itself be too wide."], "values": {"filled_shells": {"Rh 4d": {"electrons_per_atom": 7.3, "centre_eV": -2.6, "lower_mark_eV": -5.5, "upper_mark_eV": -0.2}, "Zr 4d": {"electrons_per_atom": 1.9, "centre_eV": -4.16, "lower_mark_eV": -5.5, "upper_mark_eV": -1.9}, "O 2p": {"electrons_per_atom": 5.1, "centre_eV": -3.48, "lower_mark_eV": -5.3, "upper_mark_eV": -1.5}}, "shares_within_0.3_eV_of_the_valence_band_top_percent": {"Rh 4d": 61, "O 2p": 33, "Sr 4d": 2, "Zr 4d": 1, "the rest": 2}, "shares_within_0.3_eV_of_the_conduction_band_bottom_percent": {"Rh 4d": 54, "O 2p": 32, "Sr 4d": 5, "Zr 4d": 1, "the rest": 8}, "shares_of_the_highest_filled_state_percent": {"Rh 4d": 65, "O 2p": 33, "Sr 4d": 1, "the rest": 1}, "shares_of_the_lowest_empty_state_percent": {"Rh 4d": 54, "O 2p": 31, "Sr 4d": 6, "Zr 4d": 1, "the rest": 8}}, "structure": {"cell": {"a": 9.701, "c": 8.145}, "sites": [["Sr", "3e", 0.3693, 0, 0], ["Sr", "3f", 0.3209, 0, 0.5], ["Sr", "6g", 0.0367, 0.7003, 0.7469], ["Rh", "2c", 0, 0, 0.3333], ["Rh", "2d", "1/3", "2/3", 0.5703], ["Rh", "2d", "1/3", "2/3", 0.9037], ["Zr", "1a", 0, 0, 0], ["Zr", "2d", "1/3", "2/3", 0.24], ["O", "3f", 0.8431, 0, 0.5], ["O", "6g", 0.0032, 0.1656, 0.1736], ["O", "6g", 0.1611, 0.5155, 0.7369], ["O", "6g", 0.1782, 0.684, 0.0632], ["O", "6g", 0.1867, 0.6935, 0.4114]], "relaxed_in": "r²SCAN", "starting_structure": "a guess, made by putting other elements into another crystal's structure, and relaxing or resizing it with learned potentials"}, "ground_state": {"method": "r²SCAN", "program": "our DFT code", "energy_above_hull_meV_per_atom": 0, "magnetic_order": "none"}, "run_times": {"this_property": ["Our DFT code, r²SCAN single point with density of states, 2 runs (48 atoms, 3×3×3 k-mesh, 7×7×7 k-mesh for the density of states): 3.6 min each on 16 vCPUs (AMD EPYC).", "Of these, the runs added for the analysis of the shells (methods run: r²SCAN) used 58 vCPU-minutes.", "Of these, the runs added for the analysis of the band edges (methods run: r²SCAN) used 58 vCPU-minutes.", "A calculation may also rest on runs that weren't added for it."]}}